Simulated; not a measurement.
{"reaction": "Rh(EtCp)(CO) + SiH2Cl2 → RhH(SiHCl2)(EtCp)(CO)", "what": "Oxidative addition in the gas: the metal inserts into the Si–H bond of SiH2Cl2.", "abbreviations": {"EtCp": "ethylcyclopentadienyl, C7H9"}, "about": "One reaction of two uncharged molecules in the gas. The first is a precursor for atomic layer or chemical vapour deposition, a fragment of one or the product of its earlier exchanges, and the other a co-reactant, etchant, by-product or radical that it may meet. Such reactions run where doses overlap, and are only analogues of those on a surface. The reaction was listed by rule, so the same pair may react faster in another way, and its molecules may never have been made. Each is taken as a monomer, though some, such as BH3 and many of Al's, dimerise. Formulas show which atoms are joined, and no multiple bonds.", "method": {"program": "PySCF 2.15.1, in Gaussian basis sets with density fitting. Elements beyond Kr have scalar-relativistic core potentials, and lighter ones no relativity.", "search": "The learned potential OrbMol-v2 searched each molecule's shapes, conformers and spins. It sought the path from random guesses with the bonds half made, and by drawing the free molecules together, and followed each saddle down on both sides. Isomers of one complex are taken to interconvert freely.", "structures": "The lowest few forms of each molecule and the lowest path's saddles were relaxed in ωB97X-D3(BJ), in def2-TZVP with def2-SVP on C and H. So were that path's intermediates, and the reactants' complex and the deepest one where the potential binds them by over 34 kJ/mol, in one whole spin. That functional also gave the harmonic vibrations (by finite differences), the dipoles, the Mayer bond orders and the Hirshfeld charges, whose free atoms are spherical, spin-restricted Hartree–Fock ones.", "energies": "Single points on those structures in def2-TZVPD, with no counterpoise correction. ωB97M-V is the main method, and each molecule has the spin that is lowest in it. Open shells are unrestricted, and so is a singlet saddle, pair's complex or molecule with a partly filled d shell, where ωB97X-D3(BJ) finds that lower. Those states were tested for stability only in that functional, from which the others start. The d⁰ molecules of Cr, Ru and Os were tested too, unless a doubt says otherwise, but are taken as open shells only where all four functionals prefer that by 8 kJ/mol or more, since exact exchange favours it. Other singlet molecules are restricted and untested. r²SCAN has no exact exchange, and usually puts barriers too low. Spin–orbit coupling is left out, but for the levels of free O, OH and halogen atoms, which are from separate first-order PBE0 runs in our DFT code.", "thermal_terms": "Ideal gases at 1 bar, of rigid rotors with unscaled harmonic vibrations, each in one conformer. The entropy of modes under about 100 cm⁻¹ is damped by Grimme's formula. All the methods share these terms.", "rates": "Transition-state theory from the free reactants over each saddle, with Eckart's tunnelling. That is in series with their meeting, as hard spheres 5 Å across, and with the products' parting, by detailed balance with such a meeting (or for a single product, with its falling apart at kT/h). They're forward rates, in the limit of high pressure, with any complex in a steady state. An error of 10 kJ/mol changes one eightfold at 300 °C. The shared entropies' error can be tenfold too, and isn't in the spread."}, "known_errors": ["Against measurements on small molecules, ωB97M-V missed three of our five marks. Its reaction enthalpies are off by 7 kJ/mol on average (8%) in 27 cases with no transition metal, which passed, and by 20 (24%) in 14 with one, which missed. Its 16 rates of abstraction are off threefold on average, which passed. Its 12 other rates are off twentyfold, and their changes between like cases by 106%, which missed. The worst are its only two of transition metals: Ti(NMe2)4 with NH3 is ten million times too slow, for no known reason, and Fe(CO)4 with H2, which changes spin, 20,000 times too fast. Its 20 activation energies are off by 7 kJ/mol (42%), which missed. In that order CCSD(T), which lacks that Ti case, is off by 6%, 16%, elevenfold, eightfold and 21%. Four more cases have no calculated rate. Nearly all the rates are of silanes and germanes, and none is of Mo, W, Ru, Rh or Ir, nor of an exchange between centres, a silylation, an addition to an oxo or a transfer of O.", "In 47 random cases with a rate, most of them small, a separate search from other random starts gave one over ten times higher in 1 (2%), by 300,000 times, and over ten times lower in 2.", "DFT refines only the potential's lowest saddle for a stage, unless that fails. "], "molecules": {"Rh(EtCp)(CO)": {"spin": "singlet", "other_spins_over_it_kJ_mol": {"triplet": {"ωB97M-V": 6.3, "PW6B95-D3(BJ)": 6.6, "PBE0-D3(BJ)": 3.0, "r²SCAN-D4": 2.0}}, "charges_e": ["Rh +0.21"], "dipole_D": 2.0, "symmetry_number": 1}, "SiH2Cl2": {"spin": "singlet", "reacting_bonds": ["Si–H 1.47 Å, order 0.94"], "charges_e": ["Si +0.35"], "dipole_D": 1.23, "symmetry_number": 2}, "RhH(SiHCl2)(EtCp)(CO)": {"spin": "singlet", "reacting_bonds": ["Rh–Si 2.27 Å, order 0.92", "Rh–H 1.56 Å, order 0.78"], "charges_e": ["Rh +0.24"], "dipole_D": 4.27, "symmetry_number": 1}}, "the_parted_bond_in_the_product": "Si–H 2.36 Å, order 0.11", "reaction_enthalpy_at_298_K_kJ_mol": {"ωB97M-V": -229.3, "PW6B95-D3(BJ)": -220.8, "PBE0-D3(BJ)": -237.6, "r²SCAN-D4": -245.6, "range": "24.8 kJ/mol, 11% of their mean size", "signs": "agree"}, "of_which_zero_point_kJ_mol": 8.4, "reaction_entropy_at_298_K_J_mol_K": -190.5, "ωB97M-V_reaction_free_energy_at_1_bar_kJ_mol": {"100 °C": -157.3, "200 °C": -137.1, "300 °C": -116.9, "400 °C": -96.7}, "paths": [{"whole_spin": "singlet", "tries": 88, "path": "The lowest found. A lower one may exist.", "stages": [{"no_saddle_in_DFT": "On the potential the free reactants can fall together into the product with no barrier. ωB97X-D3(BJ) single points at 23 places on that approach, from +9 to -250 kJ/mol over those molecules in their lowest spins, rise by 5 kJ/mol, so there may be a barrier of up to about that, but a search from their top found no saddle of this reaction."}], "lowest_complexes_found": [{"what": "the reactants' complex", "enthalpy_over_the_free_reactants_at_298_K_kJ_mol": {"ωB97M-V": -80.7, "PW6B95-D3(BJ)": -83.4, "PBE0-D3(BJ)": -89.0, "r²SCAN-D4": -92.4, "range": "11.7 kJ/mol, 14% of their mean size", "signs": "agree"}, "entropy_at_298_K_J_mol_K": -177.4, "parting": ["Si–H 1.47 Å, order 0.92"], "forming": ["Rh–Si 2.63 Å, order 0.42", "Rh–H 2.97 Å, order 0.03"], "other_bonds_between_the_two": ["Rh–Cl 2.39 Å, order 0.49"], "charge_on_the_first_reactants_atoms_e": 0.12}]}], "rates": {"no_saddle": "The methods enter only by the reaction's free energy, so their agreement says nothing of the rate's error.", "°C": [100, 200, 300, 400], "log10_rate_constant_cm3_per_molecule_and_s": {"hard spheres": [-9.6, -9.5, -9.5, -9.4]}, "ωB97M-V_log10_chance_per_collision": [0.0, 0.0, 0.0, 0.0], "ωB97M-V_limited_at_300_°C_by": "the reactants' meeting, so this is only a ceiling, and the need to line up can make the real rate far lower"}, "doubts": ["A single product has to lose its energy in collisions, so at a reactor's low pressure the rate can be far lower, or the product may fall apart in another way.", "Some of these results are doubtful; see the notes after them."], "notes_on_the_results": {"doubts": ["A stage of the singlet path has no saddle in DFT, and its rate takes that stage to be no bottleneck."]}, "run_times": ["search over shapes, conformers and spins, with the learned potential OrbMol-v2, 3 runs (5 to 24 atoms): 13 to 230 s each on 4 vCPUs (AMD EPYC, Intel Xeon).", "ωB97X-D3(BJ) relaxations and vibrations, and single points in four functionals, in PySCF, 2 runs (19 to 24 atoms): 3,801 to 4,053 s each on 16 vCPUs (AMD EPYC).", "ωB97X-D3(BJ) relaxations and vibrations, and single points in four functionals, in PySCF (5 atoms): 66 s on 4 vCPUs (AMD EPYC).", "search for a reaction's path, with the learned potential OrbMol-v2 (24 atoms): 593 s on 16 vCPUs (AMD EPYC).", "ωB97X-D3(BJ) single points along a path, and a saddle search from its top, in PySCF (24 atoms): 5,428 s on 16 vCPUs (AMD EPYC).", "ωB97X-D3(BJ) relaxation of a complex, its vibrations, and single points in four functionals, in PySCF (24 atoms): 3,189 s on 16 vCPUs (AMD EPYC)."]}